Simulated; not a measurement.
{"reaction": "HfCl4 + Al(C2H5)3 → Hf(C2H5)Cl3 + Al(C2H5)2Cl", "what": "Exchange of ligands in the gas: Cl on Hf changes places with C2H5 on the Al of Al(C2H5)3.", "about": "One reaction of two uncharged molecules in the gas. The first is a precursor for atomic layer or chemical vapour deposition, a fragment of one or the product of its earlier exchanges, and the other a co-reactant, etchant, by-product or radical that it may meet. Such reactions run where doses overlap, and are only analogues of those on a surface. The reaction was listed by rule, so the same pair may react faster in another way, and its molecules may never have been made. Each is taken as a monomer, though some, such as BH3 and many of Al's, dimerise. Formulas show which atoms are joined, and no multiple bonds.", "method": {"program": "PySCF 2.15.1, in Gaussian basis sets with density fitting. Elements beyond Kr have scalar-relativistic core potentials, and lighter ones no relativity.", "search": "The learned potential OrbMol-v2 searched each molecule's shapes, conformers and spins. It sought the path from random guesses with the bonds half made, and by drawing the free molecules together, and followed each saddle down on both sides. Isomers of one complex are taken to interconvert freely.", "structures": "The lowest few forms of each molecule and the lowest path's saddles were relaxed in ωB97X-D3(BJ), in def2-TZVP with def2-SVP on C and H. So were that path's intermediates, and the reactants' complex and the deepest one where the potential binds them by over 34 kJ/mol, in one whole spin. That functional also gave the harmonic vibrations (by finite differences), the dipoles, the Mayer bond orders and the Hirshfeld charges, whose free atoms are spherical, spin-restricted Hartree–Fock ones.", "energies": "Single points on those structures in def2-TZVPD, with no counterpoise correction. ωB97M-V is the main method, and each molecule has the spin that is lowest in it. Open shells are unrestricted, and so is a singlet saddle, pair's complex or molecule with a partly filled d shell, where ωB97X-D3(BJ) finds that lower. Those states were tested for stability only in that functional, from which the others start. The d⁰ molecules of Cr, Ru and Os were tested too, unless a doubt says otherwise, but are taken as open shells only where all four functionals prefer that by 8 kJ/mol or more, since exact exchange favours it. Other singlet molecules are restricted and untested. r²SCAN has no exact exchange, and usually puts barriers too low. Spin–orbit coupling is left out, but for the levels of free O, OH and halogen atoms, which are from separate first-order PBE0 runs in our DFT code.", "CCSD(T)": "On restricted Hartree–Fock orbitals with a frozen core, in def2-TZVPP, plus MP2's change on going to def2-QZVPP. It isn't extrapolated to a complete basis. Transition metals' outer s and p shells, and the d shells of Ga to Br and In to I, are correlated in these valence bases with no counterpoise correction, which overbinds their saddles and complexes (by up to 26 kJ/mol, or 39%, in a few tests in MP2).", "thermal_terms": "Ideal gases at 1 bar, of rigid rotors with unscaled harmonic vibrations, each in one conformer. The entropy of modes under about 100 cm⁻¹ is damped by Grimme's formula. All the methods share these terms.", "rates": "Transition-state theory from the free reactants over each saddle, with Eckart's tunnelling. That is in series with their meeting, as hard spheres 5 Å across, and with the products' parting, by detailed balance with such a meeting (or for a single product, with its falling apart at kT/h). They're forward rates, in the limit of high pressure, with any complex in a steady state. An error of 10 kJ/mol changes one eightfold at 300 °C. The shared entropies' error can be tenfold too, and isn't in the spread."}, "known_errors": ["Against measurements on small molecules, ωB97M-V missed three of our five marks. Its reaction enthalpies are off by 7 kJ/mol on average (8%) in 27 cases with no transition metal, which passed, and by 20 (24%) in 14 with one, which missed. Its 16 rates of abstraction are off threefold on average, which passed. Its 12 other rates are off twentyfold, and their changes between like cases by 106%, which missed. The worst are its only two of transition metals: Ti(NMe2)4 with NH3 is ten million times too slow, for no known reason, and Fe(CO)4 with H2, which changes spin, 20,000 times too fast. Its 20 activation energies are off by 7 kJ/mol (42%), which missed. In that order CCSD(T), which lacks that Ti case, is off by 6%, 16%, elevenfold, eightfold and 21%. Four more cases have no calculated rate. Nearly all the rates are of silanes and germanes, and none is of Mo, W, Ru, Rh or Ir, nor of an exchange between centres, a silylation, an addition to an oxo or a transfer of O.", "In 47 random cases with a rate, most of them small, a separate search from other random starts gave one over ten times higher in 1 (2%), by 300,000 times, and over ten times lower in 2.", "DFT refines only the potential's lowest saddle for a stage, unless that fails. "], "molecules": {"HfCl4": {"spin": "singlet", "reacting_bonds": ["Hf–Cl 2.31 Å, order 1.17"], "charges_e": ["Hf +0.66"], "dipole_D": 0.0, "symmetry_number": 12}, "Al(C2H5)3": {"spin": "singlet", "reacting_bonds": ["Al–C 1.96 Å, order 1.03"], "charges_e": ["Al +0.57"], "dipole_D": 0.0, "symmetry_number": 3}, "Hf(C2H5)Cl3": {"spin": "singlet", "reacting_bonds": ["Hf–C 2.17 Å, order 1.07"], "charges_e": ["Hf +0.67"], "dipole_D": 1.47, "symmetry_number": 1}, "Al(C2H5)2Cl": {"spin": "singlet", "reacting_bonds": ["Al–Cl 2.11 Å, order 1.14"], "charges_e": ["Al +0.56"], "dipole_D": 2.16, "symmetry_number": 2}}, "reaction_enthalpy_at_298_K_kJ_mol": {"ωB97M-V": 6.6, "PW6B95-D3(BJ)": 7.3, "PBE0-D3(BJ)": 6.8, "r²SCAN-D4": 7.3, "CCSD(T)": 6.7, "range": "0.7 kJ/mol, of values near zero", "signs": "agree"}, "of_which_zero_point_kJ_mol": -0.2, "reaction_entropy_at_298_K_J_mol_K": 24.4, "ωB97M-V_reaction_free_energy_at_1_bar_kJ_mol": {"100 °C": -2.5, "200 °C": -5.0, "300 °C": -7.4, "400 °C": -9.9}, "paths": [{"whole_spin": "singlet", "tries": 248, "path": "The lowest found. A lower one may exist.", "stages": [{"no_barrier": "On the potential the free reactants can fall together into an intermediate with both the old and the new bonds with no barrier. ωB97X-D3(BJ) single points at 20 places on that approach, from +6 to -142 kJ/mol over those molecules in their lowest spins, show none over 4 kJ/mol, though one between two of them wouldn't show, and that functional and basis tend to bind more than ωB97M-V does."}, {"imaginary_mode_cm-1": "56i", "enthalpy_over_the_free_reactants_at_298_K_kJ_mol": {"ωB97M-V": -22.2, "PW6B95-D3(BJ)": -23.0, "PBE0-D3(BJ)": -18.3, "r²SCAN-D4": -13.1, "range": "9.9 kJ/mol, 52% of their mean size", "signs": "agree"}, "of_which_zero_point_kJ_mol": 5.1, "entropy_at_298_K_J_mol_K": -184.1, "parting": ["Hf–Cl 2.76 Å, order 0.35", "Al–C 3.35 Å, order 0.04"], "forming": ["Hf–C 2.20 Å, order 1.02", "Al–Cl 2.18 Å, order 0.86"], "charge_on_the_first_reactants_atoms_e": -0.11, "structure_Å": "Hf 0.00 0.00 0.00; Cl -1.93 -1.09 0.82; Cl 1.97 0.70 1.10; Cl -0.94 2.08 -0.48; Cl 1.03 -2.50 0.53; Al 2.96 -2.28 -0.46; C 0.61 -0.51 -2.06; H 1.67 -0.81 -2.14; H 0.55 0.45 -2.61; C -0.30 -1.56 -2.71; H -0.26 -2.52 -2.17; H -1.35 -1.23 -2.71; H -0.02 -1.76 -3.76; C 3.08 -3.09 -2.22; H 2.09 -3.20 -2.68; H 3.44 -4.12 -2.05; C 4.05 -2.35 -3.16; H 3.69 -1.34 -3.41; H 4.18 -2.89 -4.12; H 5.05 -2.24 -2.72; C 4.44 -1.69 0.64; H 5.34 -2.23 0.27; H 4.64 -0.63 0.44; C 4.26 -1.93 2.15; H 5.14 -1.60 2.73; H 4.11 -3.00 2.38; H 3.39 -1.39 2.54"}], "lowest_complexes_found": [{"what": "an intermediate with both the old and the new bonds", "enthalpy_over_the_free_reactants_at_298_K_kJ_mol": {"ωB97M-V": -87.8, "PW6B95-D3(BJ)": -98.4, "PBE0-D3(BJ)": -89.9, "r²SCAN-D4": -83.6, "range": "14.8 kJ/mol, 16% of their mean size", "signs": "agree"}, "entropy_at_298_K_J_mol_K": -195.6, "parting": ["Hf–Cl 2.61 Å, order 0.50", "Al–C 2.02 Å, order 0.72"], "forming": ["Hf–C 2.57 Å, order 0.41", "Al–Cl 2.25 Å, order 0.72"], "other_bonds_between_the_two": ["Hf–Al 2.74 Å, order 0.17", "Hf–C 2.59 Å, order 0.38"], "charge_on_the_first_reactants_atoms_e": -0.15}, {"what": "the products' complex", "enthalpy_over_the_free_reactants_at_298_K_kJ_mol": {"ωB97M-V": -89.9, "PW6B95-D3(BJ)": -91.8, "PBE0-D3(BJ)": -89.2, "r²SCAN-D4": -84.5, "range": "7.3 kJ/mol, 8% of their mean size", "signs": "agree"}, "entropy_at_298_K_J_mol_K": -168.0, "parting": ["Hf–Cl 2.56 Å, order 0.57", "Al–C 4.29 Å, order 0.00"], "forming": ["Hf–C 2.16 Å, order 1.12", "Al–Cl 2.29 Å, order 0.62"], "other_bonds_between_the_two": ["Cl–Al 2.30 Å, order 0.61"], "charge_on_the_first_reactants_atoms_e": 0.04}]}], "rates": {"°C": [100, 200, 300, 400], "log10_rate_constant_cm3_per_molecule_and_s": {"ωB97M-V": [-13.0, -13.5, -13.7, -13.9], "PW6B95-D3(BJ)": [-12.8, -13.4, -13.7, -13.8], "PBE0-D3(BJ)": [-13.5, -13.9, -14.1, -14.2], "r²SCAN-D4": [-14.2, -14.5, -14.6, -14.6], "range": [1.4, 1.1, 0.9, 0.8]}, "ωB97M-V_log10_chance_per_collision": [-3.3, -3.9, -4.2, -4.4], "ωB97M-V_limited_at_300_°C_by": "a saddle", "ωB97M-V_tunnelling_factor_at_the_highest_saddle": [1.0, 1.0, 1.0, 1.0]}, "doubts": ["Some of these results are doubtful; see the notes after them."], "notes_on_the_results": {"doubts": ["DFT didn't confirm the potential's lowest saddle for a stage of the singlet path, so the one given is from its next, which was up to 39 kJ/mol higher.", "Its highest saddle lies below the free reactants in electronic energy, where transition-state theory overstates the rate."]}, "run_times": ["search over shapes, conformers and spins, with the learned potential OrbMol-v2, 4 runs (5 to 22 atoms): 17 to 98 s each on 4 vCPUs (AMD EPYC).", "ωB97X-D3(BJ) relaxations and vibrations, and single points in four functionals, in PySCF, 4 runs (5 to 22 atoms): 181 to 856 s each on 8 vCPUs (AMD EPYC).", "search for a reaction's path, with the learned potential OrbMol-v2, 2 runs (27 atoms): 845 to 2,117 s each on 16 vCPUs (AMD EPYC, Intel Xeon).", "ωB97X-D3(BJ) single points along a path, in PySCF (27 atoms): 653 s on 16 vCPUs (AMD EPYC).", "ωB97X-D3(BJ) saddle search and vibrations, and single points in four functionals, in PySCF (27 atoms): 7,603 s on 16 vCPUs (AMD EPYC).", "ωB97X-D3(BJ) relaxation of a complex, its vibrations, and single points in four functionals, in PySCF, 3 runs (27 atoms): 3,517 to 4,455 s each on 16 vCPUs (Intel Xeon).", "CCSD(T) in a triple-zeta basis, and MP2 in that and a quadruple-zeta one, in PySCF (5 atoms): 256 s on 8 vCPUs (AMD EPYC).", "CCSD(T) in a triple-zeta basis, and MP2 in that and a quadruple-zeta one, in PySCF (22 atoms): 1,993 s on 32 vCPUs (AMD EPYC).", "CCSD(T) in a triple-zeta basis, and MP2 in that and a quadruple-zeta one, in PySCF, 2 runs (11 to 16 atoms): 795 to 1,464 s each on 16 vCPUs (AMD EPYC)."]}